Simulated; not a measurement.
{"series": "Paramagnetic defects on a site of Al in wurtzite AlN, at the charge +3", "what_changes": "what is there (a small v is a vacancy)", "about": "These values are gathered from the members' own records, and the series may have further members that aren't given here. A pair of members is compared in the methods that have both. The methods disagree on it if two put it in opposite orders, each by more than any stated margin, and it's otherwise too close to tell if one is within that margin. Signs are counted likewise. A percentage is null where the mean size is within the margin. Agreement between methods doesn't show that they're right.", "quantities": [{"quantity": "the principal hyperfine coupling of ²⁷Al, for the shell and along the axis where it's largest in HSE06, in MHz", "methods_and_checks": ["These are calculated by DFT in VASP, in HSE06, a dielectric-dependent PBE0, r²SCAN and PBEsol, all at HSE06's static structure, with no spin–orbit coupling. Even in the hybrids, a small isotropic part can be off by tens of per cent or more for that reason, as each record's tests on radicals show. Each cell has one k-point. For the same spin density a coupling goes as 1/S. Against measured couplings, HSE06's median error in size was 7% for nuclei other than transition-metal guests' own, which passed our check, and 39% for those, which missed it: d³ and d⁵ ions were too small, and the d⁷ and d⁸ ions of Co, Ni and Cu too large."], "members": [{"member": "N_Al, S = 1/2", "HSE06": -31.5, "DD-PBE0": -31.4, "r²SCAN": -32.3, "PBEsol": -27.1}, {"member": "Os_Al, S = 1", "note": "the PAW file's error in its metal's a is large", "HSE06": 12.3, "DD-PBE0": 12.5, "r²SCAN": 13.6, "PBEsol": 14.5}, {"member": "Re_Al, S = 1/2", "HSE06": 33.9, "DD-PBE0": 34.3, "r²SCAN": 36.5, "PBEsol": 39.2}], "agreement": {"margin": 1.0, "all methods": {"on_each_member's_sign": {"agree": 3, "disagree": 0}, "on_each_pair's_order": {"agree": 3, "disagree": 0}}, "DD-PBE0 against HSE06": {"on_each_member's_sign": {"agree": 3, "disagree": 0}, "on_each_pair's_order": {"agree": 3, "disagree": 0}, "mean_difference": 0.233, "mean_absolute_difference_as_percent_of_the_mean_size": 0.9, "mean_absolute_difference_in_changes_between_members_as_percent_of_their_mean_size": 0.5}, "r²SCAN against HSE06": {"on_each_member's_sign": {"agree": 3, "disagree": 0}, "on_each_pair's_order": {"agree": 3, "disagree": 0}, "mean_difference": 1.03, "mean_absolute_difference_as_percent_of_the_mean_size": 6.0, "mean_absolute_difference_in_changes_between_members_as_percent_of_their_mean_size": 5.2}, "PBEsol against HSE06": {"on_each_member's_sign": {"agree": 3, "disagree": 0}, "on_each_pair's_order": {"agree": 3, "disagree": 0}, "mean_difference": 3.97, "mean_absolute_difference_as_percent_of_the_mean_size": 15.3, "mean_absolute_difference_in_changes_between_members_as_percent_of_their_mean_size": 4.7}}}, {"quantity": "the principal hyperfine coupling of ¹⁴N, for the shell and along the axis where it's largest in HSE06, in MHz", "methods_and_checks": ["These are calculated by DFT in VASP, in HSE06, a dielectric-dependent PBE0, r²SCAN and PBEsol, all at HSE06's static structure, with no spin–orbit coupling. Even in the hybrids, a small isotropic part can be off by tens of per cent or more for that reason, as each record's tests on radicals show. Each cell has one k-point. For the same spin density a coupling goes as 1/S. Against measured couplings, HSE06's median error in size was 7% for nuclei other than transition-metal guests' own, which passed our check, and 39% for those, which missed it: d³ and d⁵ ions were too small, and the d⁷ and d⁸ ions of Co, Ni and Cu too large."], "members": [{"member": "N_Al, S = 1/2", "HSE06": 99.6, "DD-PBE0": 98.9, "r²SCAN": 122.0, "PBEsol": 83.0}, {"member": "Os_Al, S = 1", "note": "the PAW file's error in its metal's a is large", "HSE06": 5.15, "DD-PBE0": 5.02, "r²SCAN": 7.72, "PBEsol": 4.12}, {"member": "Re_Al, S = 1/2", "HSE06": 9.16, "DD-PBE0": 9.05, "r²SCAN": 11.9, "PBEsol": 8.0}], "agreement": {"margin": 1.0, "all methods": {"on_each_member's_sign": {"agree": 3, "disagree": 0}, "on_each_pair's_order": {"agree": 3, "disagree": 0}}, "DD-PBE0 against HSE06": {"on_each_member's_sign": {"agree": 3, "disagree": 0}, "on_each_pair's_order": {"agree": 3, "disagree": 0}, "mean_difference": -0.313, "mean_absolute_difference_as_percent_of_the_mean_size": 0.8, "mean_absolute_difference_in_changes_between_members_as_percent_of_their_mean_size": 0.6}, "r²SCAN against HSE06": {"on_each_member's_sign": {"agree": 3, "disagree": 0}, "on_each_pair's_order": {"agree": 3, "disagree": 0}, "mean_difference": 9.24, "mean_absolute_difference_as_percent_of_the_mean_size": 24.3, "mean_absolute_difference_in_changes_between_members_as_percent_of_their_mean_size": 21.0}, "PBEsol against HSE06": {"on_each_member's_sign": {"agree": 3, "disagree": 0}, "on_each_pair's_order": {"agree": 3, "disagree": 0}, "mean_difference": -6.26, "mean_absolute_difference_as_percent_of_the_mean_size": 16.5, "mean_absolute_difference_in_changes_between_members_as_percent_of_their_mean_size": 16.5}}}]}